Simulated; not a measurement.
{"property": "ideal tensile strength", "host": "W", "host_structure": "bcc", "load": "tension along [1 0 0]", "guest": "Hf on 1 of 16 W sites", "cell": "W15Hf", "series": ["The ideal strength of bcc W in tension along [1 0 0], with a guest on 1 of 16 W sites", "The ideal strength of bcc W in tension along [1 0 0], by its share of Hf on W sites"], "definition": "The crystal is stretched along [1 0 0], which is z, with its atoms and the other five stresses relaxed. The x axis is along [0 1 0]. The guests form an ordered, neutral superlattice, whether or not so much would dissolve. Its planes of guests can set the peak, so a random solution's strength may be quite different. The ideal strength is the first peak of the true stress against the engineering strain, along a path that keeps the cell's periodicity and the symmetry that the load leaves. It is an upper bound for a crystal with no defects, and real ones usually fail far below it.", "method": "r²SCAN, PBEsol and RPBE each relaxed the crystal and followed its own path, in VASP 6.6.1 (a patched build), in a cell of 16 atoms with 432 k-points and Methfessel–Paxton smearing of 0.2 eV. All values are from plane waves to 600 eV and the PAW datasets W_sv_GW and Hf_sv_GW. Stresses were corrected for the basis's Pulay stress. An optimiser of ours relaxed whatever the load's symmetry leaves free, until what was left should change the stress by about 1% or 0.02 GPa, though a point, even the peak, can be some 6% high where the crystal is about to give way. The highest point was then nudged, within that symmetry, and relaxed again more tightly. A fall of under 2% or 0.12 GPa isn't counted as a peak. The peak is the highest calculated point, so its strain can be off by half a step, and its stress can be about 2% low. The runs had no spin, and at the highest stress a start from parallel moments found no lower state. With no load, the cell was also relaxed from a shake, which found nothing over 0.015 eV lower. The pure host's path, on its own usual k-mesh, was tested near its highest stress, and further back if it was unstable there. The test took the phonons by finite displacements (Phonopy), at the 32 wavevectors of a supercell of 32 atoms with 216 k-points, and long waves in every direction from the elastic constants under that stress. It misses instabilities at other wavevectors, and any that has healed by that strain. Wavevectors are in the conventional cell's reciprocal vectors. There is no spin–orbit coupling, zero-point motion or temperature.", "known_errors": "Values of this sort haven't been checked against measurements. In a sample of cases, a finer k-mesh with less smearing moved most peaks by under 1%, but several metals' by up to 7%. Where a curve pauses, the mesh can also decide whether that pause counts as the first peak, and so change the value severalfold. Single points in a second code, our DFT code, on the same structures gave most peak stresses within 2%, and all over 1 GPa within 6%. A metal's first slope is less certain than its peak. In tests of a metal with a guest, the finer mesh moved changes from the pure host of under 20% by up to 2 percentage points, so a smaller change means little.", "peak_stress_GPa": {"r2SCAN": 31.5, "PBEsol": 29.3, "RPBE": 26.7}, "strain_at_the_peak_percent": {"r2SCAN": 15.0, "PBEsol": 15.0, "RPBE": 15.0}, "how_the_path_ends": {"r2SCAN, PBEsol and RPBE": "The stress passes through a smooth peak."}, "earlier_instability": "Whether a distortion that the path forbids sets in earlier wasn't tested. In r²SCAN, in the pure host, no tested phonon or long wave is clearly unstable at a strain of 12.5%, where the stress is 96% of its highest.", "pure_host_peak_stress_on_the_same_k_points_GPa": {"r2SCAN": 32.3, "PBEsol": 29.8, "RPBE": 27.4}, "agreement_on_the_change": "A method is within 2 percentage points of zero, so the sign is unsure. The methods span 0.9 percentage points, or 40% of their mean size.", "unstrained_crystal": {"space_group": "Pm-3m (221)", "conventional_cell_to_which_the_indices_refer_as_a_mean_over_the_supercell": {"r2SCAN": {"a_ang": 3.181}, "PBEsol": {"a_ang": 3.167}, "RPBE": {"a_ang": 3.211}}, "volume_that_the_guest_adds_good_to_about_1_r2SCAN_ang3": 3.3, "structure_r2SCAN": {"cell_ang": [[0.0, 6.361, 0.0], [6.361, 0.0, 0.0], [0.0, 0.0, -6.361]], "atoms_ang": ["W 1.607 4.754 -4.754", "W 4.754 1.607 -4.754", "W 0.000 0.000 -3.181", "W 1.607 1.607 -1.607", "W 3.181 0.000 0.000", "W 0.000 3.181 0.000", "W 1.607 1.607 -4.754", "W 3.181 3.181 -3.181", "W 4.754 1.607 -1.607", "W 1.607 4.754 -1.607", "W 3.181 3.181 0.000", "W 4.754 4.754 -4.754", "W 0.000 3.181 -3.181", "W 3.181 0.000 -3.181", "W 4.754 4.754 -1.607", "Hf 0.000 0.000 0.000"]}}, "path_r2SCAN": {"columns": ["strain_percent", "stress_GPa", "energy_meV_per_atom", "volume_change_percent", "strain_along_x_percent", "strain_along_y_percent", "the_W–W_bond_that_stretches_most_ang"], "rows": ["0.0 | 0.0 | 0.0 | 0.0 | 0.0 | 0.0 | 3.214", "1.0 | 4.18 | 2.1 | 0.5 | -0.3 | -0.3 | 3.249", "2.5 | 9.88 | 12.7 | 1.2 | -0.6 | -0.6 | 3.301", "5.0 | 17.7 | 47.1 | 2.3 | -1.3 | -1.3 | 3.388", "7.5 | 23.5 | 97.4 | 3.3 | -2.0 | -2.0 | 3.477", "10.0 | 27.6 | 158.8 | 4.1 | -2.7 | -2.7 | 3.568", "12.5 | 30.4 | 227.3 | 4.9 | -3.4 | -3.4 | 3.669", "15.0 | 31.5 | 299.3 | 5.5 | -4.2 | -4.2 | 3.783", "17.5 | 31.4 | 371.1 | 5.9 | -5.1 | -5.1 | 3.899", "20.0 | 29.5 | 439.8 | 6.1 | -6.0 | -6.0 | 4.03"]}, "path_PBEsol_strain_percent_and_stress_GPa": "0.0 0.0; 1.0 4.16; 2.5 9.87; 5.0 17.4; 7.5 22.8; 10.0 26.7; 12.5 28.9; 15.0 29.3; 17.5 29.0; 20.0 26.5", "path_RPBE_strain_percent_and_stress_GPa": "0.0 -0.01; 1.0 3.7; 2.5 8.76; 5.0 15.7; 7.5 20.7; 10.0 24.1; 12.5 26.1; 15.0 26.7; 17.5 26.4; 20.0 24.5", "at_the_highest_stress_r2SCAN": {"space_group": "P4/mmm (123)", "stresses_xx_yy_zz_yz_xz_xy_GPa_tension_positive": [0.0, 0.0, 31.5, 0.0, 0.0, 0.0], "bonds_in_the_cell_with_their_lengths_unstrained_and_here_ang": ["4 W–W: 3.21 to 3.78", "2 W–Hf: 3.18 to 3.66", "6 W–W: 3.18 to 3.66", "4 W–W: 3.15 to 3.53", "16 W–W: 2.76 to 2.87", "8 W–W: 2.75 to 2.85", "8 W–Hf: 2.78 to 2.88", "4 more sets", "4 W–Hf: 3.18 to 3.05", "8 W–W: 3.15 to 3.02", "8 W–W: 3.21 to 3.07"], "structure": {"cell_ang": [[0.0, 6.092, 0.0], [6.092, 0.0, 0.0], [0.0, 0.0, -7.316]], "atoms_ang": ["W 1.537 4.555 -5.424", "W 4.555 1.537 -5.424", "W 0.000 0.000 -3.658", "W 1.537 1.537 -1.891", "W 3.046 0.000 0.000", "W 0.000 3.046 0.000", "W 1.537 1.537 -5.424", "W 3.046 3.046 -3.658", "W 4.555 1.537 -1.891", "W 1.537 4.555 -1.891", "W 3.046 3.046 0.000", "W 4.555 4.555 -5.424", "W 0.000 3.046 -3.658", "W 3.046 0.000 -3.658", "W 4.555 4.555 -1.891", "Hf 0.000 0.000 0.000"]}}, "run_times": ["r²SCAN relaxation of the crystal, in VASP, 2 runs (1 atoms): 32 to 237 s each on 16 vCPUs (AMD EPYC).", "r²SCAN relaxations of the crystal with its guest, in VASP (16 atoms): 1,488 s on 32 vCPUs (AMD EPYC).", "r²SCAN relaxations along the path, in VASP, 3 runs (16 atoms): 463 to 1,774 s each on 32 vCPUs (AMD EPYC).", "r²SCAN relaxations along the path, in VASP, 2 runs (1 atoms): 268 to 558 s each on 16 vCPUs (AMD EPYC, Intel Xeon).", "r²SCAN phonons and stiffness of the unstrained crystal, in VASP (32 atoms): 3,227 s on 32 vCPUs (AMD EPYC).", "r²SCAN phonons and stiffness of the strained crystal, in VASP (32 atoms): 3,021 s on 32 vCPUs (AMD EPYC).", "r²SCAN single point at the peak, and a trial of moments, in VASP (16 atoms): 893 s on 32 vCPUs (AMD EPYC).", "PBEsol relaxation of the crystal, in VASP (16 atoms): 265 s on 32 vCPUs (AMD EPYC).", "PBEsol relaxations along the path, in VASP, 2 runs (16 atoms): 1,415 to 1,508 s each on 32 vCPUs (AMD EPYC).", "PBEsol relaxation of the crystal, in VASP (1 atoms): 34 s on 16 vCPUs (Intel Xeon).", "PBEsol relaxations along the path, in VASP (1 atoms): 265 s on 16 vCPUs (AMD EPYC).", "RPBE relaxation of the crystal, in VASP (16 atoms): 237 s on 32 vCPUs (AMD EPYC).", "RPBE relaxations along the path, in VASP, 3 runs (16 atoms): 430 to 1,390 s each on 32 vCPUs (AMD EPYC).", "RPBE relaxation of the crystal, in VASP (1 atoms): 74 s on 16 vCPUs (AMD EPYC).", "RPBE relaxations along the path, in VASP (1 atoms): 141 s on 16 vCPUs (Intel Xeon)."]}